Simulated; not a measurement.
{"series": "On δ-ZnCl₂(100), one Zn atom takes one SMe₂ after another", "what_changes": "their number", "about": "These values are gathered from the members' own records, and the series may have further members that aren't given here. A pair of members is compared in the methods that have both. The methods disagree on it if two put it in opposite orders, each by more than any stated margin, and it's otherwise too close to tell if one is within that margin. Signs are counted likewise. A percentage is null where the mean size is within the margin. Agreement between methods doesn't show that they're right.", "quantities": [{"quantity": "the energy to take up the last ligand, in eV", "methods_and_checks": ["A model of a step in thermal atomic layer etching. Materials and reagents are varied systematically, so this pair needn't be a known or workable etch. Each value is the energy of its equation's right side less the left, so a large positive one is a very unfavourable step. What isn't in square brackets is a gas. Each gas is the one written molecule, though some would condense or form dimers, as those of Al and Ga do strongly. Plane-wave PAW DFT, with no zero-point terms. Learned potentials proposed the structures, r²SCAN+rVV10 converged them, and any other method is a single point on those. RPBE has no dispersion term, so can put a state that dispersion binds, as it does a large adsorbed molecule, far too high. This sort of step hasn't been checked against measurements on surfaces. With two or more ligands on the atom, one search alone can miss a far lower form. "], "members": [{"member": "1", "note": "[surface] + SMe₂ → [Zn with 1 SMe₂]. SMe₂ is dimethyl sulfide.", "r²SCAN+rVV10": -0.74, "HSE06-D3(BJ)": -0.74, "rev-vdW-DF2": -0.66, "RPBE": 0.04, "ωB97M-V": -0.72}, {"member": "2", "note": "[Zn with 1 SMe₂] + SMe₂ → [Zn with 2 SMe₂]. SMe₂ is dimethyl sulfide. By a learned potential, the surface with 2 SMe₂ on its Zn atom is metastable by about 0.2 eV.", "r²SCAN+rVV10": -0.4, "HSE06-D3(BJ)": -0.41, "rev-vdW-DF2": -0.32, "RPBE": 0.43, "ωB97M-V": -0.41}], "agreement": {"margin": 0.03, "all methods but RPBE": {"on_each_member's_sign": {"agree": 2, "disagree": 0}, "on_each_pair's_order": {"agree": 1, "disagree": 0}}, "all methods": {"on_each_member's_sign": {"agree": 0, "disagree": 2}, "on_each_pair's_order": {"agree": 1, "disagree": 0}}, "HSE06-D3(BJ) against r²SCAN+rVV10": {"on_each_member's_sign": {"agree": 2, "disagree": 0}, "on_each_pair's_order": {"agree": 1, "disagree": 0}, "mean_difference": -0.005, "mean_absolute_difference_as_percent_of_the_mean_size": 0.9, "mean_absolute_difference_in_changes_between_members_as_percent_of_their_mean_size": 2.9}, "rev-vdW-DF2 against r²SCAN+rVV10": {"on_each_member's_sign": {"agree": 2, "disagree": 0}, "on_each_pair's_order": {"agree": 1, "disagree": 0}, "mean_difference": 0.08, "mean_absolute_difference_as_percent_of_the_mean_size": 14.0, "mean_absolute_difference_in_changes_between_members_as_percent_of_their_mean_size": 0.0}, "ωB97M-V against r²SCAN+rVV10": {"on_each_member's_sign": {"agree": 2, "disagree": 0}, "on_each_pair's_order": {"agree": 1, "disagree": 0}, "mean_difference": 0.005, "mean_absolute_difference_as_percent_of_the_mean_size": 2.6, "mean_absolute_difference_in_changes_between_members_as_percent_of_their_mean_size": 8.8}, "RPBE against r²SCAN+rVV10": {"on_each_member's_sign": {"agree": 0, "disagree": 2}, "on_each_pair's_order": {"agree": 1, "disagree": 0}, "mean_difference": 0.805, "mean_absolute_difference_as_percent_of_the_mean_size": 141.2, "mean_absolute_difference_in_changes_between_members_as_percent_of_their_mean_size": 14.7}}}, {"quantity": "the energy for the atom to leave with its ligands, in eV", "methods_and_checks": ["A model of a step in thermal atomic layer etching. Materials and reagents are varied systematically, so this pair needn't be a known or workable etch. Each value is the energy of its equation's right side less the left, so a large positive one is a very unfavourable step. What isn't in square brackets is a gas. Each gas is the one written molecule, though some would condense or form dimers, as those of Al and Ga do strongly. Plane-wave PAW DFT, with no zero-point terms. Learned potentials proposed the structures, r²SCAN+rVV10 converged them, and any other method is a single point on those. RPBE has no dispersion term, so can put a state that dispersion binds, as it does a large adsorbed molecule, far too high. This sort of step hasn't been checked against measurements on surfaces. With two or more ligands on the atom, one search alone can miss a far lower form. "], "members": [{"member": "1", "note": "[Zn with 1 SMe₂] → [vacancy] + ZnCl₂(SMe₂). In r²SCAN+rVV10 the vacancy can heal by 0.8 eV.", "r²SCAN+rVV10": 2.44, "HSE06-D3(BJ)": 2.53, "rev-vdW-DF2": 2.15, "RPBE": 0.68, "ωB97M-V": 2.46}, {"member": "2", "note": "[Zn with 2 SMe₂] → [vacancy] + ZnCl₂(SMe₂)₂. By a learned potential, the surface with 2 SMe₂ on its Zn atom is metastable by about 0.2 eV. In r²SCAN+rVV10 the vacancy can heal by 0.8 eV.", "r²SCAN+rVV10": 1.93, "HSE06-D3(BJ)": 2.1, "rev-vdW-DF2": 1.71, "RPBE": -0.09, "ωB97M-V": 2.05}], "agreement": {"margin": 0.03, "all methods but RPBE": {"on_each_member's_sign": {"agree": 2, "disagree": 0}, "on_each_pair's_order": {"agree": 1, "disagree": 0}}, "all methods": {"on_each_member's_sign": {"agree": 1, "disagree": 1}, "on_each_pair's_order": {"agree": 1, "disagree": 0}}, "HSE06-D3(BJ) against r²SCAN+rVV10": {"on_each_member's_sign": {"agree": 2, "disagree": 0}, "on_each_pair's_order": {"agree": 1, "disagree": 0}, "mean_difference": 0.13, "mean_absolute_difference_as_percent_of_the_mean_size": 5.9, "mean_absolute_difference_in_changes_between_members_as_percent_of_their_mean_size": 15.7}, "rev-vdW-DF2 against r²SCAN+rVV10": {"on_each_member's_sign": {"agree": 2, "disagree": 0}, "on_each_pair's_order": {"agree": 1, "disagree": 0}, "mean_difference": -0.255, "mean_absolute_difference_as_percent_of_the_mean_size": 11.7, "mean_absolute_difference_in_changes_between_members_as_percent_of_their_mean_size": 13.7}, "ωB97M-V against r²SCAN+rVV10": {"on_each_member's_sign": {"agree": 2, "disagree": 0}, "on_each_pair's_order": {"agree": 1, "disagree": 0}, "mean_difference": 0.07, "mean_absolute_difference_as_percent_of_the_mean_size": 3.2, "mean_absolute_difference_in_changes_between_members_as_percent_of_their_mean_size": 19.6}, "RPBE against r²SCAN+rVV10": {"on_each_member's_sign": {"agree": 1, "disagree": 1}, "on_each_pair's_order": {"agree": 1, "disagree": 0}, "mean_difference": -1.89, "mean_absolute_difference_as_percent_of_the_mean_size": 86.5, "mean_absolute_difference_in_changes_between_members_as_percent_of_their_mean_size": 51.0}}}, {"quantity": "the energy of the whole removal from this site, in eV", "methods_and_checks": ["A model of a step in thermal atomic layer etching. Materials and reagents are varied systematically, so this pair needn't be a known or workable etch. Each value is the energy of its equation's right side less the left, so a large positive one is a very unfavourable step. What isn't in square brackets is a gas. Each gas is the one written molecule, though some would condense or form dimers, as those of Al and Ga do strongly. Plane-wave PAW DFT, with no zero-point terms. Learned potentials proposed the structures, r²SCAN+rVV10 converged them, and any other method is a single point on those. RPBE has no dispersion term, so can put a state that dispersion binds, as it does a large adsorbed molecule, far too high. This sort of step hasn't been checked against measurements on surfaces. With two or more ligands on the atom, one search alone can miss a far lower form. "], "members": [{"member": "1", "note": "[surface] + SMe₂ → [vacancy] + ZnCl₂(SMe₂). In r²SCAN+rVV10 the vacancy can heal by 0.8 eV.", "r²SCAN+rVV10": 1.7, "HSE06-D3(BJ)": 1.79, "rev-vdW-DF2": 1.49, "RPBE": 0.72, "ωB97M-V": 1.74}, {"member": "2", "note": "[surface] + 2 SMe₂ → [vacancy] + ZnCl₂(SMe₂)₂. In r²SCAN+rVV10 the vacancy can heal by 0.8 eV.", "r²SCAN+rVV10": 0.79, "HSE06-D3(BJ)": 0.95, "rev-vdW-DF2": 0.73, "RPBE": 0.37, "ωB97M-V": 0.92}], "agreement": {"margin": 0.03, "all methods but RPBE": {"on_each_member's_sign": {"agree": 2, "disagree": 0}, "on_each_pair's_order": {"agree": 1, "disagree": 0}}, "all methods": {"on_each_member's_sign": {"agree": 2, "disagree": 0}, "on_each_pair's_order": {"agree": 1, "disagree": 0}}, "HSE06-D3(BJ) against r²SCAN+rVV10": {"on_each_member's_sign": {"agree": 2, "disagree": 0}, "on_each_pair's_order": {"agree": 1, "disagree": 0}, "mean_difference": 0.125, "mean_absolute_difference_as_percent_of_the_mean_size": 10.0, "mean_absolute_difference_in_changes_between_members_as_percent_of_their_mean_size": 7.7}, "rev-vdW-DF2 against r²SCAN+rVV10": {"on_each_member's_sign": {"agree": 2, "disagree": 0}, "on_each_pair's_order": {"agree": 1, "disagree": 0}, "mean_difference": -0.135, "mean_absolute_difference_as_percent_of_the_mean_size": 10.8, "mean_absolute_difference_in_changes_between_members_as_percent_of_their_mean_size": 16.5}, "ωB97M-V against r²SCAN+rVV10": {"on_each_member's_sign": {"agree": 2, "disagree": 0}, "on_each_pair's_order": {"agree": 1, "disagree": 0}, "mean_difference": 0.085, "mean_absolute_difference_as_percent_of_the_mean_size": 6.8, "mean_absolute_difference_in_changes_between_members_as_percent_of_their_mean_size": 9.9}, "RPBE against r²SCAN+rVV10": {"on_each_member's_sign": {"agree": 2, "disagree": 0}, "on_each_pair's_order": {"agree": 1, "disagree": 0}, "mean_difference": -0.7, "mean_absolute_difference_as_percent_of_the_mean_size": 56.2, "mean_absolute_difference_in_changes_between_members_as_percent_of_their_mean_size": 61.5}}}, {"quantity": "the energy of the whole removal from the bulk crystal, in eV", "methods_and_checks": ["A model of a step in thermal atomic layer etching. Materials and reagents are varied systematically, so this pair needn't be a known or workable etch. Each value is the energy of its equation's right side less the left, so a large positive one is a very unfavourable step. What isn't in square brackets is a gas. Each gas is the one written molecule, though some would condense or form dimers, as those of Al and Ga do strongly. Plane-wave PAW DFT, with no zero-point terms. Learned potentials proposed the structures, r²SCAN+rVV10 converged them, and any other method is a single point on those. RPBE has no dispersion term, so can put a state that dispersion binds, as it does a large adsorbed molecule, far too high. This sort of step hasn't been checked against measurements on surfaces. With two or more ligands on the atom, one search alone can miss a far lower form. "], "members": [{"member": "1", "note": "[Zn's share of the crystal] + SMe₂ → ZnCl₂(SMe₂).", "r²SCAN+rVV10": 0.73, "HSE06-D3(BJ)": 0.79, "rev-vdW-DF2": 0.58, "RPBE": -0.01, "ωB97M-V": 0.79}, {"member": "2", "note": "[Zn's share of the crystal] + 2 SMe₂ → ZnCl₂(SMe₂)₂.", "r²SCAN+rVV10": -0.18, "HSE06-D3(BJ)": -0.05, "rev-vdW-DF2": -0.19, "RPBE": -0.36, "ωB97M-V": -0.03}], "agreement": {"margin": 0.03, "all methods but RPBE": {"on_each_member's_sign": {"agree": 1, "disagree": 0, "too_close_to_tell": 1}, "on_each_pair's_order": {"agree": 1, "disagree": 0}}, "all methods": {"on_each_member's_sign": {"agree": 0, "disagree": 0, "too_close_to_tell": 2}, "on_each_pair's_order": {"agree": 1, "disagree": 0}}, "HSE06-D3(BJ) against r²SCAN+rVV10": {"on_each_member's_sign": {"agree": 2, "disagree": 0}, "on_each_pair's_order": {"agree": 1, "disagree": 0}, "mean_difference": 0.095, "mean_absolute_difference_as_percent_of_the_mean_size": 20.9, "mean_absolute_difference_in_changes_between_members_as_percent_of_their_mean_size": 7.7}, "rev-vdW-DF2 against r²SCAN+rVV10": {"on_each_member's_sign": {"agree": 2, "disagree": 0}, "on_each_pair's_order": {"agree": 1, "disagree": 0}, "mean_difference": -0.08, "mean_absolute_difference_as_percent_of_the_mean_size": 17.6, "mean_absolute_difference_in_changes_between_members_as_percent_of_their_mean_size": 15.4}, "ωB97M-V against r²SCAN+rVV10": {"on_each_member's_sign": {"agree": 1, "disagree": 0, "too_close_to_tell": 1}, "on_each_pair's_order": {"agree": 1, "disagree": 0}, "mean_difference": 0.105, "mean_absolute_difference_as_percent_of_the_mean_size": 23.1, "mean_absolute_difference_in_changes_between_members_as_percent_of_their_mean_size": 9.9}, "RPBE against r²SCAN+rVV10": {"on_each_member's_sign": {"agree": 1, "disagree": 0, "too_close_to_tell": 1}, "on_each_pair's_order": {"agree": 1, "disagree": 0}, "mean_difference": -0.46, "mean_absolute_difference_as_percent_of_the_mean_size": 101.1, "mean_absolute_difference_in_changes_between_members_as_percent_of_their_mean_size": 61.5}}}]}